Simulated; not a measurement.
{"formula": "La4CuAl3", "space_group": "P4/mmm", "property": "magnetic ground state among collinear orders", "method": {"name": "r²SCAN", "program": "dft", "known_error": "On metals with no moment on V to Ni or in an f shell in our tests, it told rightly whether a magnet has a net moment or is an antiferromagnet in 4 of 7, gave moments to 7 of 18 that have no magnetic order, and made weak magnets' moments several times too large. Its competing phases and elements may have used any of our builds. Put on one zero, their energies agreed within 0.13 meV per atom in nine of ten, but about one magnetic run in fifty ended in another state."}, "structure": {"cell": {"a": 3.661, "c": 15.995}, "sites": [["La", "2g", 0, 0, 0.1159], ["La", "2g", 0, 0, 0.3713], ["Cu", "1c", 0.5, 0.5, 0], ["Al", "1d", 0.5, 0.5, 0.5], ["Al", "2h", 0.5, 0.5, 0.241]], "relaxed_in": "r²SCAN", "starting_structure": "a guess, made by putting other elements into a known structure and scaling its cell"}, "values": {"magnetic_order": "none", "kind_of_order_is_decided_in_this_method": true, "net_moment_μB_per_formula_unit": 0.0}, "ground_state": {"method": "r²SCAN", "program": "dft", "energy_above_hull_meV_per_atom": 88}, "notes_on_the_results": {"notes": ["No lower state came from starting with parallel or opposed spins."]}}